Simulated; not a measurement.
{"series": "Paramagnetic pairs with a vacancy of O in wurtzite ZnO, at the charge +1", "what_changes": "its partner (a small v is a vacancy)", "about": "These values are gathered from the members' own records, and the series may have further members that aren't given here. A pair of members is compared in the methods that have both. The methods disagree on it if two put it in opposite orders, each by more than any stated margin, and it's otherwise too close to tell if one is within that margin. Signs are counted likewise. A percentage is null where the mean size is within the margin. Agreement between methods doesn't show that they're right.", "quantities": [{"quantity": "the principal hyperfine coupling of ¹⁷O, for the shell and along the axis where it's largest in HSE06, in MHz", "methods_and_checks": ["These are calculated by DFT in VASP, in HSE06, a dielectric-dependent PBE0, r²SCAN and PBEsol, all at HSE06's static structure, with no spin–orbit coupling. Even in the hybrids, a small isotropic part can be off by tens of per cent or more for that reason, as each record's tests on radicals show. Each cell has one k-point. For the same spin density a coupling goes as 1/S. Against measured couplings, HSE06's median error in size was 7% for nuclei other than transition-metal guests' own, which passed our check, and 39% for those, which missed it: d³ and d⁵ ions were too small, and the d⁷ and d⁸ ions of Co, Ni and Cu too large."], "members": [{"member": "S_O, S = 1/2", "note": "never the lowest charge", "HSE06": -32.3, "DD-PBE0": -32.3, "r²SCAN": -31.9, "PBEsol": -28.4}, {"member": "v_O, S = 1/2", "note": "never the lowest charge", "HSE06": -28.7, "DD-PBE0": -28.8, "r²SCAN": -28.7, "PBEsol": -26.9}, {"member": "v_Zn, S = 1/2", "HSE06": -303.0, "DD-PBE0": -296.0, "r²SCAN": -223.0, "PBEsol": -129.0}], "agreement": {"margin": 1.0, "all methods": {"on_each_member's_sign": {"agree": 3, "disagree": 0}, "on_each_pair's_order": {"agree": 3, "disagree": 0}}, "DD-PBE0 against HSE06": {"on_each_member's_sign": {"agree": 3, "disagree": 0}, "on_each_pair's_order": {"agree": 3, "disagree": 0}, "mean_difference": 2.3, "mean_absolute_difference_as_percent_of_the_mean_size": 2.0, "mean_absolute_difference_in_changes_between_members_as_percent_of_their_mean_size": 2.6}, "r²SCAN against HSE06": {"on_each_member's_sign": {"agree": 3, "disagree": 0}, "on_each_pair's_order": {"agree": 3, "disagree": 0}, "mean_difference": 26.8, "mean_absolute_difference_as_percent_of_the_mean_size": 22.1, "mean_absolute_difference_in_changes_between_members_as_percent_of_their_mean_size": 29.2}, "PBEsol against HSE06": {"on_each_member's_sign": {"agree": 3, "disagree": 0}, "on_each_pair's_order": {"agree": 3, "disagree": 0}, "mean_difference": 59.9, "mean_absolute_difference_as_percent_of_the_mean_size": 49.4, "mean_absolute_difference_in_changes_between_members_as_percent_of_their_mean_size": 62.8}}}, {"quantity": "the principal hyperfine coupling of ⁶⁷Zn, for the shell and along the axis where it's largest in HSE06, in MHz", "methods_and_checks": ["These are calculated by DFT in VASP, in HSE06, a dielectric-dependent PBE0, r²SCAN and PBEsol, all at HSE06's static structure, with no spin–orbit coupling. Even in the hybrids, a small isotropic part can be off by tens of per cent or more for that reason, as each record's tests on radicals show. Each cell has one k-point. For the same spin density a coupling goes as 1/S. Against measured couplings, HSE06's median error in size was 7% for nuclei other than transition-metal guests' own, which passed our check, and 39% for those, which missed it: d³ and d⁵ ions were too small, and the d⁷ and d⁸ ions of Co, Ni and Cu too large."], "members": [{"member": "S_O, S = 1/2", "note": "never the lowest charge", "HSE06": 116.0, "DD-PBE0": 114.0, "r²SCAN": 112.0, "PBEsol": 99.1}, {"member": "v_O, S = 1/2", "note": "never the lowest charge", "HSE06": 114.0, "DD-PBE0": 113.0, "r²SCAN": 112.0, "PBEsol": 103.0}, {"member": "v_Zn, S = 1/2", "HSE06": -24.2, "DD-PBE0": -24.4, "r²SCAN": -24.9, "PBEsol": -18.7}], "agreement": {"margin": 1.0, "all methods": {"on_each_member's_sign": {"agree": 3, "disagree": 0}, "on_each_pair's_order": {"agree": 2, "disagree": 1}}, "DD-PBE0 against HSE06": {"on_each_member's_sign": {"agree": 3, "disagree": 0}, "on_each_pair's_order": {"agree": 2, "disagree": 0, "too_close_to_tell": 1}, "mean_difference": -1.07, "mean_absolute_difference_as_percent_of_the_mean_size": 1.3, "mean_absolute_difference_in_changes_between_members_as_percent_of_their_mean_size": 1.3}, "r²SCAN against HSE06": {"on_each_member's_sign": {"agree": 3, "disagree": 0}, "on_each_pair's_order": {"agree": 2, "disagree": 0, "too_close_to_tell": 1}, "mean_difference": -2.23, "mean_absolute_difference_as_percent_of_the_mean_size": 2.6, "mean_absolute_difference_in_changes_between_members_as_percent_of_their_mean_size": 2.4}, "PBEsol against HSE06": {"on_each_member's_sign": {"agree": 3, "disagree": 0}, "on_each_pair's_order": {"agree": 2, "disagree": 1}, "mean_difference": -7.47, "mean_absolute_difference_as_percent_of_the_mean_size": 13.1, "mean_absolute_difference_in_changes_between_members_as_percent_of_their_mean_size": 16.0}}}]}